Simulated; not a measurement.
{"material": "amorphous Si₇₃Al₂₇ oxynitride with 19% N", "family": "silicate, aluminate and oxynitride glasses", "design": {"Al": 27, "Mg": 0, "Sr": 0, "La": 0, "Y": 0, "Sc": 0, "Ta": 0, "Ti": 0, "nitrogen": 19}, "nominal_atomic_percent": {"Si": 27.0, "Al": 9.99, "O": 51.03, "N": 11.97}, "method": "One small cell of this glass, which a learned potential quenched from the melt. r²SCAN in the DFT code relaxed the atoms without spin, in a cell whose volume the potential had set, and HSE06 was run on the result. A gap lies between a cell's highest filled and lowest empty levels at Γ, so tail and defect states count. The formation energy is from the elements' crystals and O₂ and N₂ molecules, with no correction. The quench is many orders of magnitude faster than any real melt's, and the glass has no hydrogen or pores, so a deposited film may be denser or lighter. This composition may crystallise, unmix or lose nitrogen when it is really melted.", "check_against_measurements": "None of these values has been checked against measurements.", "atoms_in_the_cell": {"Al": 7, "N": 9, "O": 41, "Si": 22}, "shows_crystalline_order": false, "formation_energy_ev_per_atom": -2.533, "r2scan_gap_ev": 3.712, "hse06_gap_ev": 4.642, "relaxation": {"converged": true, "steps": 7, "energy_change_ev": -0.121, "largest_force_left_ev_per_angstrom": 0.03}, "structure_from_the_learned_potential": {"cubic_cell_side_angstrom": 10.159, "positions_angstrom": {"Al": [[9.814, 5.481, 6.559], [2.716, 5.779, 6.602], [6.231, 9.985, 6.795], [3.032, 9.488, 3.268], [1.509, 2.5, 0.634], [7.145, 1.394, 9.679], [4.556, 1.064, 8.599]], "N": [[4.09, 1.83, 6.916], [5.31, 3.689, 1.817], [9.95, 3.935, 7.58], [5.186, 4.579, 7.294], [2.498, 4.235, 7.607], [1.113, 5.918, 2.726], [6.474, 6.932, 8.772], [1.088, 4.261, 0.131], [3.734, 6.839, 7.78]], "O": [[9.498, 5.34, 4.856], [2.364, 8.91, 6.813], [8.462, 0.598, 0.214], [3.1, 2.25, 1.288], [3.434, 9.802, 1.641], [0.552, 9.39, 0.746], [7.727, 8.201, 0.975], [4.41, 2.608, 4.227], [7.678, 8.945, 6.902], [10.132, 9.161, 6.129], [0.101, 6.748, 0.312], [3.252, 0.367, 4.579], [2.955, 5.629, 4.876], [8.894, 1.304, 7.216], [9.063, 9.854, 2.577], [6.257, 0.658, 8.292], [7.723, 2.865, 8.97], [3.784, 5.885, 2.318], [5.825, 0.672, 5.259], [9.169, 5.03, 2.027], [4.31, 2.771, 9.222], [2.703, 7.897, 3.635], [8.751, 7.33, 3.325], [4.957, 8.924, 6.73], [3.739, 9.615, 8.974], [6.757, 6.323, 6.167], [8.277, 0.435, 4.955], [0.551, 8.421, 8.559], [8.943, 6.726, 7.42], [1.111, 6.628, 6.624], [0.365, 1.669, 1.613], [1.463, 2.139, 9.039], [6.756, 9.278, 3.279], [2.498, 7.82, 0.155], [6.294, 6.166, 1.365], [5.587, 1.311, 0.434], [6.764, 1.962, 3.262], [6.163, 4.397, 4.472], [5.147, 8.26, 0.451], [4.56, 5.329, 9.911], [7.613, 3.642, 6.449]], "Si": [[9.63, 5.911, 3.37], [8.575, 2.931, 7.607], [7.448, 7.21, 7.367], [6.977, 0.559, 4.019], [9.671, 0.385, 1.227], [2.635, 6.293, 3.429], [5.002, 5.936, 8.444], [6.504, 7.387, 0.311], [3.948, 3.392, 7.642], [4.929, 5.298, 1.355], [8.075, 8.571, 2.533], [3.705, 8.482, 7.563], [5.695, 3.221, 3.439], [8.878, 10.103, 6.348], [3.69, 8.877, 0.377], [4.566, 2.541, 0.766], [0.892, 8.073, 10.08], [6.422, 4.702, 6.068], [0.415, 5.387, 1.177], [1.166, 3.701, 8.599], [0.933, 8.224, 7.026], [4.23, 1.405, 5.283]]}}, "structure_relaxed_by_dft": {"cubic_cell_side_angstrom": 10.159, "positions_angstrom": {"Al": [[9.82, 5.454, 6.548], [2.751, 5.769, 6.593], [6.219, 9.987, 6.81], [3.062, 9.453, 3.288], [1.486, 2.516, 0.626], [7.153, 1.397, 9.692], [4.546, 1.068, 8.612]], "N": [[4.106, 1.835, 6.917], [5.289, 3.709, 1.82], [9.935, 3.929, 7.595], [5.167, 4.591, 7.283], [2.49, 4.239, 7.612], [1.11, 5.877, 2.749], [6.494, 6.919, 8.766], [1.074, 4.265, 0.128], [3.752, 6.855, 7.785]], "O": [[9.47, 5.339, 4.856], [2.34, 8.899, 6.818], [8.483, 0.596, 0.198], [3.091, 2.263, 1.268], [3.447, 9.774, 1.661], [0.604, 9.431, 0.706], [7.719, 8.214, 0.97], [4.429, 2.612, 4.237], [7.656, 8.938, 6.871], [10.121, 9.126, 6.121], [0.084, 6.771, 0.368], [3.301, 0.35, 4.582], [2.989, 5.621, 4.872], [8.863, 1.28, 7.233], [9.108, 9.826, 2.549], [6.243, 0.63, 8.319], [7.696, 2.864, 8.959], [3.795, 5.933, 2.315], [5.866, 0.684, 5.264], [9.152, 5.043, 2.025], [4.306, 2.779, 9.207], [2.649, 7.891, 3.666], [8.749, 7.325, 3.321], [4.902, 8.982, 6.719], [3.73, 9.618, 8.989], [6.748, 6.321, 6.168], [8.33, 0.453, 4.927], [0.526, 8.392, 8.563], [8.949, 6.715, 7.413], [1.121, 6.605, 6.61], [0.351, 1.692, 1.622], [1.451, 2.136, 9.041], [6.787, 9.305, 3.266], [2.493, 7.801, 0.148], [6.311, 6.17, 1.373], [5.57, 1.328, 0.437], [6.78, 1.976, 3.258], [6.168, 4.416, 4.457], [5.14, 8.238, 0.448], [4.56, 5.342, 9.914], [7.591, 3.64, 6.443]], "Si": [[9.622, 5.893, 3.366], [8.555, 2.946, 7.608], [7.46, 7.193, 7.352], [7.01, 0.575, 4.017], [9.7, 0.395, 1.212], [2.624, 6.284, 3.435], [5.009, 5.938, 8.444], [6.509, 7.38, 0.313], [3.935, 3.4, 7.64], [4.93, 5.326, 1.361], [8.102, 8.563, 2.525], [3.682, 8.493, 7.577], [5.699, 3.234, 3.433], [8.893, 10.103, 6.338], [3.681, 8.86, 0.383], [4.549, 2.559, 0.759], [0.891, 8.068, 10.095], [6.412, 4.702, 6.06], [0.411, 5.377, 1.187], [1.158, 3.691, 8.604], [0.914, 8.186, 7.037], [4.253, 1.407, 5.291]]}}, "run_times": ["a learned potential's quench at 7 K/ps in LAMMPS, 4 melts to a run, 4 runs (400 atoms): 3,718 to 4,152 s each on 4 vCPUs (Intel Xeon).", "a learned potential's quench of 6 small cells in LAMMPS (81 atoms): 399 s on 4 vCPUs (AMD EPYC).", "r²SCAN relaxation, 6 runs (79 to 81 atoms): 15 to 29 s each on 16 vCPUs (AMD EPYC, Intel Xeon).", "r²SCAN single point, 6 runs (79 to 81 atoms): 5 to 9 s each on 16 vCPUs (AMD EPYC, Intel Xeon).", "HSE06 single point, 6 runs (79 to 81 atoms): 12 to 14 s each on 16 vCPUs (AMD EPYC)."]}